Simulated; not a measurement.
{"material": "I4/mmm TaNi₂(001) on Fm-3m SrS(100)", "family": "metals on semiconductors and insulators", "design": {"substrate": "SrS", "film": "TaNi2", "fit": 1}, "method": "One abrupt interface between two stoichiometric slabs in vacuum, at 0 K, with the film strained to the substrate. Indices are on the axes of each space group's standard setting. Each crystal was relaxed beforehand in r²SCAN+rVV10 in VASP. The learned potential PET-MAD ranked its faces and endings, and with D3 chose the arrangement, and but for magnetic metals and some other magnets set the film's thinning and inner displacements and each slab's far face, which DFT holds as they are. r²SCAN+rVV10 in our DFT code (PAW, 480 eV, dipole correction) relaxed up to 6 Å on each side of the interface, and the same atoms of each slab alone, for up to three pairs of endings. The values are those of the pair with the highest work of separation less the cost of its two cuts, which is the potential's less what the bare slabs gain in DFT. Band edges are those of the unstrained bulk crystals in HSE06, plus any spin–orbit shift from r²SCAN in VASP, lined up by the atoms' potentials in each slab's middle, and followed to the interface along any field there.", "check_against_measurements": {"summary": "The barriers were compared with published measurements on 249 pairs, whatever face was measured and with a pair's two barriers related by its measured gap, and were 0.45 eV off for electrons and 0.53 for holes (root mean square), with the largest misses on wide gaps. Their differences between two substrates under one metal beat predicting none, though for electrons only narrowly without the gaps of over 5 eV, but those between two metals on one substrate didn't: they were 0.44 eV off against 0.38, though 70% of those measured at 0.2 eV or more had the right sign. The works were compared with those of 62 pairs, mostly from liquid drops on ceramics or glass and then raised by 28% (the median by which the solid metals' calculated surface energies exceed their liquids' measured surface tensions), and were 0.76 J/m² too high on average, most of all on nitrides, SiC and diamond, and their differences were worse than predicting none (1.04 against 0.54 J/m²). The dipole is unchecked. Where two metals' barriers were calculated to differ by 0.65 eV or more, the measured difference was typically a third of that, so a ranking of metals is the calculation's, and may not hold in real contacts. The 25 electron barriers that were calculated at 0.6 eV or less, with 1.5 eV or more for holes, were 0.5 eV too low on average. About a fifth of the library was added after this comparison: most of its magnets, ordered alloys and semimetals, every crystal of over 24 atoms, and those with Pr, Nd or a noble gas. Eleven electron barriers with those metals, seven of them Cr's, were then 0.77 eV off, or 0.43 without Cr on BN, which was 2.2 eV too low. Three more were stopped unfinished.", "properties": {"electron barrier": {"bar": "missed, with an error in a change of substrate of 0.63 eV, against a bar of 0.40 and 1.31 for predicting no change", "least_change_taken_as_resolved": "0.65 eV"}, "hole barrier": {"bar": "missed, with an error in a change of substrate of 0.80 eV, against a bar of 0.40 and 1.71 for predicting no change", "least_change_taken_as_resolved": "0.8 eV"}}, "failed": {"a barrier's change between two metals on one substrate": "an error of 0.44 eV, against a bar of 0.40 and 0.38 for predicting no change", "work of separation": "an error in a change of 1.04 J/m², against a bar of 0.45 and 0.54 for predicting no change"}}, "known_limit": "Against measurements of liquid metals on crystals with a gap, this method's works of separation did worse than predicting no change. They are those of ideal, clean faces, and can be many times the measured ones, above all on diamond, SiC and nitrides. Our DFT code often warns that a k-mesh, which is shifted off Γ, lacks the crystal's symmetry. For 107 bulk crystals with that warning, the HSE06 gaps were within 0.1 eV of VASP's. Its effect on the slabs is untested.", "warnings": ["Nothing tests how far the two crystals would react in time, or whether this interface could be grown. Other faces, endings or oxygen contents can give very different values."], "substrate": {"formula": "SrS", "space_group": "Fm-3m", "lattice_lengths_A": [6.025, 6.025, 6.025], "face": "(100)", "cells_in_the_ending": 1, "outer_planes_before_relaxing": "SrS, SrS at 3.0 Å", "on_the_relaxed_bare_face": "each element's outermost atom lies at a depth of 0.0 Å for S and 0.0 Å for Sr", "hse06_gap_eV": 3.42, "r2scan_rvv10_gap_without_spin_orbit_coupling_eV": 2.86, "spin_orbit_coupling_included": true, "bare_ionisation_energy_eV": 5.11, "bare_electron_affinity_eV": 1.69}, "film": {"formula": "TaNi2", "space_group": "I4/mmm", "lattice_lengths_A": [3.135, 3.135, 7.807], "face": "(001)", "cells_in_the_ending": 1, "outer_planes_before_relaxing": "Ni, Ta at 1.3 Å, Ni at 2.6 Å", "on_the_relaxed_bare_face": "each element's outermost atom lies at a depth of 0.0 Å for Ni and 1.4 Å for Ta", "note": "The lattice lengths are the unstrained crystal's, and the bare levels the strained film's.", "bare_work_function_eV": 5.08}, "fit": "2 cells of TaNi₂(001) on 1 of SrS(100), with [110] along [011], in 18.1 Å² and 30 atoms; the film is strained by −3.9% and −3.9% in the plane and +3.3% along its normal", "values": {"electron_barrier_eV": 0.48, "hole_barrier_eV": 2.94, "work_of_separation_J_per_m2": 1.05, "shortest_distance_across_A": 2.44, "interface_dipole_eV": 2.92}, "standard_errors": {}, "definitions": {"electron_barrier_eV": "The substrate's conduction edge less the Fermi level.", "hole_barrier_eV": "The Fermi level less the substrate's valence edge.", "work_of_separation_J_per_m2": "The energy to part the interface into two relaxed slabs, with the film still strained.", "shortest_distance_across_A": "The shortest distance between an atom of the substrate and one of the film.", "interface_dipole_eV": "How far joining raises the film's levels against the substrate's, from where a common vacuum level puts them."}, "search": ["the learned potential PET-MAD, with D3's dispersion, relaxed 32 placings, and has a work of separation of 1.32 J/m² for this one", "SrS ends, before relaxing and in one cell of its face, in SrS, SrS at 3.0 Å", "TaNi₂ ends, before relaxing and in one cell of its face, in Ni, Ta at 1.3 Å, Ni at 2.6 Å"], "other_endings": [], "bonding": "shortest distance across 2.44 Å (Ni–S, the film's atom first); contacts within 1.17 times their covalent radii and 0.7 Å of both atoms' shortest: Ni–S 11.0 per nm² at 2.44 Å, Ni–Sr 11.0 per nm² at 2.87 Å", "structure": {"cell_A": [[4.26, 0.0, 0.0], [0.0, 4.26, 0.0], [0.0, 0.0, 43.2]], "symbols": "Sr S Sr S Sr S Sr S Sr S Sr S Ni Ta Ni Ni Ta Ni Ni Ta Ni Ni Ta Ni Ni Ta Ni Ni Ta Ni", "substrate_atoms": 12, "positions_from_the_learned_potential_A": [[2.13, 2.13, 7.63], [0.0, 0.0, 7.58], [0.0, 0.0, 10.57], [2.13, 2.13, 10.59], [2.13, 2.13, 13.59], [0.0, 0.0, 13.59], [0.0, 0.0, 16.6], [2.13, 2.13, 16.6], [2.13, 2.13, 19.59], [4.26, 4.26, 19.62], [4.25, 4.25, 22.57], [2.13, 2.12, 22.79], [1.06, 1.06, 35.62], [1.06, 3.19, 34.28], [1.06, 1.06, 32.85], [1.06, 3.19, 31.56], [1.07, 1.06, 30.21], [0.99, 3.28, 28.83], [1.17, 1.17, 27.57], [1.0, 3.26, 26.2], [1.24, 1.23, 24.8], [3.19, 3.19, 35.62], [3.19, 1.06, 34.28], [3.19, 3.19, 32.85], [3.19, 1.06, 31.56], [3.2, 3.19, 30.21], [3.27, 0.98, 28.83], [3.09, 3.08, 27.57], [3.26, 0.99, 26.2], [3.03, 3.02, 24.81]], "relaxed_positions_A": [[2.13, 2.13, 7.63], [0.0, 0.0, 7.58], [0.0, 0.0, 10.57], [2.13, 2.13, 10.59], [2.13, 2.13, 13.59], [0.0, 0.0, 13.59], [0.0, 0.0, 16.6], [2.13, 2.13, 16.6], [2.13, 2.13, 19.63], [4.26, 4.26, 19.58], [4.26, 4.26, 22.52], [2.13, 2.13, 22.74], [1.06, 1.06, 35.65], [1.06, 3.19, 34.31], [1.06, 1.06, 32.88], [1.07, 3.19, 31.59], [1.07, 1.06, 30.24], [1.0, 3.25, 28.84], [1.16, 1.15, 27.58], [1.0, 3.26, 26.2], [1.23, 1.22, 24.81], [3.19, 3.19, 35.65], [3.19, 1.06, 34.31], [3.19, 3.19, 32.88], [3.2, 1.06, 31.59], [3.2, 3.19, 30.24], [3.26, 1.0, 28.84], [3.1, 3.1, 27.58], [3.26, 1.0, 26.2], [3.03, 3.03, 24.82]], "largest_force_eV_per_A": 0.016}, "run_times": ["structure search with the learned potential PET-MAD and D3 (30 atoms): 113 s on 16 vCPUs (AMD EPYC).", "r²SCAN+rVV10 potentials and edges of a bulk crystal in our DFT code (2 atoms): 4 s on 16 vCPUs (AMD EPYC).", "HSE06 band edges of a bulk crystal in our DFT code (2 atoms): 4 s on 16 vCPUs (AMD EPYC).", "r²SCAN+rVV10 relaxation of a slab in our DFT code, 3 runs (12 to 30 atoms): 11 to 109 s each on 16 vCPUs (Intel Xeon).", "r²SCAN+rVV10 single point of a slab in our DFT code, 3 runs (12 to 30 atoms): 20 to 67 s each on 16 vCPUs (Intel Xeon)."]}